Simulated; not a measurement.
{"material": "P6₃/mmc Ti₃Al(10-10) on P2₁/c Pb₂O₃(10-2)", "family": "metals on semiconductors and insulators", "design": {"substrate": "Pb2O3", "film": "Ti3Al", "fit": 1}, "method": "One abrupt interface between two stoichiometric slabs in vacuum, at 0 K, with the film strained to the substrate. Indices are on the axes of each space group's standard setting. Each crystal was relaxed beforehand in r²SCAN+rVV10 in VASP. The learned potential PET-MAD ranked its faces and endings, and with D3 chose the arrangement, and but for magnetic metals and some other magnets set the film's thinning and inner displacements and each slab's far face, which DFT holds as they are. r²SCAN+rVV10 in our DFT code (PAW, 480 eV, dipole correction) relaxed up to 6 Å on each side of the interface, and the same atoms of each slab alone, for up to three pairs of endings. The values are those of the pair with the highest work of separation less the cost of its two cuts, which is the potential's less what the bare slabs gain in DFT. Band edges are those of the unstrained bulk crystals in HSE06, plus any spin–orbit shift from r²SCAN in VASP, lined up by the atoms' potentials in each slab's middle, and followed to the interface along any field there.", "check_against_measurements": {"summary": "The barriers were compared with published measurements on 249 pairs, whatever face was measured and with a pair's two barriers related by its measured gap, and were 0.45 eV off for electrons and 0.53 for holes (root mean square), with the largest misses on wide gaps. Their differences between two substrates under one metal beat predicting none, though for electrons only narrowly without the gaps of over 5 eV, but those between two metals on one substrate didn't: they were 0.44 eV off against 0.38, though 70% of those measured at 0.2 eV or more had the right sign. The works were compared with those of 62 pairs, mostly from liquid drops on ceramics or glass and then raised by 28% (the median by which the solid metals' calculated surface energies exceed their liquids' measured surface tensions), and were 0.76 J/m² too high on average, most of all on nitrides, SiC and diamond, and their differences were worse than predicting none (1.04 against 0.54 J/m²). The dipole is unchecked. Where two metals' barriers were calculated to differ by 0.65 eV or more, the measured difference was typically a third of that, so a ranking of metals is the calculation's, and may not hold in real contacts. The 25 electron barriers that were calculated at 0.6 eV or less, with 1.5 eV or more for holes, were 0.5 eV too low on average. About a fifth of the library was added after this comparison: most of its magnets, ordered alloys and semimetals, every crystal of over 24 atoms, and those with Pr, Nd or a noble gas. Eleven electron barriers with those metals, seven of them Cr's, were then 0.77 eV off, or 0.43 without Cr on BN, which was 2.2 eV too low. Three more were stopped unfinished.", "properties": {"electron barrier": {"bar": "missed, with an error in a change of substrate of 0.63 eV, against a bar of 0.40 and 1.31 for predicting no change", "least_change_taken_as_resolved": "0.65 eV"}, "hole barrier": {"bar": "missed, with an error in a change of substrate of 0.80 eV, against a bar of 0.40 and 1.71 for predicting no change", "least_change_taken_as_resolved": "0.8 eV"}}, "failed": {"a barrier's change between two metals on one substrate": "an error of 0.44 eV, against a bar of 0.40 and 0.38 for predicting no change", "work of separation": "an error in a change of 1.04 J/m², against a bar of 0.45 and 0.54 for predicting no change"}}, "known_limit": "Against measurements of liquid metals on crystals with a gap, this method's works of separation did worse than predicting no change. They are those of ideal, clean faces, and can be many times the measured ones, above all on diamond, SiC and nitrides.", "warnings": ["Nothing tests how far the two crystals would react in time, or whether this interface could be grown. Other faces, endings or oxygen contents can give very different values."], "caution": "Some of these results are doubtful; see the notes after them.", "substrate": {"formula": "Pb2O3", "space_group": "P2_1/c", "lattice_lengths_A": [7.562, 5.659, 7.824], "face": "(10-2)", "cells_in_the_ending": 1, "outer_planes_before_relaxing": "Pb₂O₂, Pb₂O₄ at 0.8 Å, Pb₂O₄ at 1.9 Å, Pb₂O₂ at 2.6 Å", "on_the_relaxed_bare_face": "each element's outermost atom lies at a depth of 0.0 Å for O and 0.0 Å for Pb", "hse06_gap_eV": 1.99, "r2scan_rvv10_gap_without_spin_orbit_coupling_eV": 1.41, "spin_orbit_coupling_included": true, "bare_ionisation_energy_eV": 6.11, "bare_electron_affinity_eV": 4.12}, "film": {"formula": "Ti3Al", "space_group": "P6_3/mmc", "lattice_lengths_A": [5.74, 5.74, 4.624], "face": "(10-10)", "cells_in_the_ending": 1, "outer_planes_before_relaxing": "Ti₂, TiAl at 0.8 Å, TiAl at 2.5 Å", "on_the_relaxed_bare_face": "each element's outermost atom lies at a depth of 0.0 Å for Ti and 0.7 Å for Al", "note": "The lattice lengths are the unstrained crystal's, and the bare levels the strained film's.", "bare_work_function_eV": 3.51}, "fit": "3 cells of Ti₃Al(10-10) on 1 of Pb₂O₃(10-2), with [1-210] along [010], in 79.5 Å² and 192 atoms; the film is strained by +1.3% and −1.4% in the plane and +0.6% along its normal", "values": {"electron_barrier_eV": 0.19, "hole_barrier_eV": 1.8, "work_of_separation_J_per_m2": 4.78, "shortest_distance_across_A": 1.79, "interface_dipole_eV": -0.8}, "standard_errors": {"electron_barrier_eV": 0.2, "hole_barrier_eV": 0.2, "interface_dipole_eV": 0.2}, "definitions": {"electron_barrier_eV": "The substrate's conduction edge less the Fermi level.", "hole_barrier_eV": "The Fermi level less the substrate's valence edge.", "work_of_separation_J_per_m2": "The energy to part the interface into two relaxed slabs, with the film still strained.", "shortest_distance_across_A": "The shortest distance between an atom of the substrate and one of the film.", "interface_dipole_eV": "How far joining raises the film's levels against the substrate's, from where a common vacuum level puts them.", "standard_errors": "Rough allowances for tied endings, a field in a slab, charge in r²SCAN's bands or a semimetal's gap on the k-mesh. They aren't statistical, and leave out the method's own error."}, "search": ["the learned potential PET-MAD, with D3's dispersion, relaxed 32 placings of 2 pairs of endings, and has a work of separation of 4.87 J/m² for this one", "Pb₂O₃ ends, before relaxing and in one cell of its face, in Pb₂O₂, Pb₂O₄ at 0.8 Å, Pb₂O₄ at 1.9 Å, Pb₂O₂ at 2.6 Å", "Ti₃Al ends, before relaxing and in one cell of its face, in Ti₂, TiAl at 0.8 Å, TiAl at 2.5 Å"], "other_endings": [], "bonding": "shortest distance across 1.79 Å (Ti–O, the film's atom first); contacts within 1.17 times their covalent radii and 0.7 Å of both atoms' shortest: Ti–O 13.8 per nm² at 1.79–1.94 Å, Ti–Pb 1.3 per nm² at 2.86 Å", "structure": {"cell_A": [[5.659, 0.0, 0.0], [0.0, 14.047, 0.0], [0.0, 0.0, 50.4]], "symbols": "O O Pb Pb O O Pb Pb O O O O Pb Pb O O Pb Pb O O O O Pb Pb O O Pb Pb O O O O Pb Pb O O Pb Pb O O O O Pb Pb O O Pb Pb O O O O Pb Pb O O Pb Pb O O O O Pb Pb O O Pb Pb O O O O Pb Pb O O Pb Pb O O O O Pb Pb O O Pb Pb O O O O Pb Pb O O Pb Pb O O O O Pb Pb O O Pb Pb O O O O Pb Pb O O Pb Pb O O Ti Ti Al Ti Ti Al Ti Ti Ti Ti Al Ti Ti Al Ti Ti Ti Ti Al Ti Ti Al Ti Ti Ti Ti Al Ti Ti Al Ti Ti Ti Ti Al Ti Ti Al Ti Ti Ti Ti Al Ti Ti Al Ti Ti Ti Ti Al Ti Ti Al Ti Ti Ti Ti Al Ti Ti Al Ti Ti Ti Ti Al Ti Ti Al Ti Ti", "substrate_atoms": 120, "positions_from_the_learned_potential_A": [[2.27, 9.86, 6.51], [0.56, 2.83, 6.51], [1.36, 12.48, 6.52], [1.47, 5.46, 6.52], [3.52, 12.43, 7.16], [4.97, 5.41, 7.16], [4.4, 3.39, 7.4], [4.09, 10.41, 7.4], [5.06, 8.5, 7.41], [3.43, 1.47, 7.41], [0.34, 11.11, 8.13], [2.49, 4.09, 8.13], [1.53, 2.01, 8.27], [1.3, 9.03, 8.27], [2.02, 7.03, 8.18], [0.81, 0.0, 8.18], [4.2, 6.82, 8.88], [4.28, 13.84, 8.87], [3.08, 9.96, 9.25], [5.4, 2.93, 9.25], [2.45, 1.87, 10.29], [0.38, 8.89, 10.29], [1.36, 5.01, 10.49], [1.46, 12.04, 10.49], [3.56, 4.78, 11.1], [4.93, 11.81, 11.1], [4.22, 9.82, 11.13], [4.27, 2.8, 11.13], [5.16, 0.82, 11.35], [3.32, 7.84, 11.35], [0.52, 3.42, 12.04], [2.31, 10.44, 12.04], [1.44, 8.44, 12.25], [1.39, 1.42, 12.25], [2.11, 13.48, 12.32], [0.72, 6.46, 12.32], [4.3, 13.27, 12.94], [4.19, 6.24, 12.94], [3.21, 2.41, 13.03], [5.28, 9.43, 13.03], [2.45, 8.33, 14.21], [0.38, 1.31, 14.21], [1.36, 11.52, 14.3], [1.47, 4.49, 14.3], [3.55, 11.3, 14.93], [4.94, 4.28, 14.93], [4.22, 2.29, 15.0], [4.27, 9.32, 15.0], [5.14, 7.32, 15.2], [3.35, 0.29, 15.2], [0.52, 9.91, 15.92], [2.31, 2.89, 15.92], [1.44, 0.89, 16.12], [1.39, 7.91, 16.12], [2.11, 5.93, 16.19], [0.72, 12.95, 16.19], [4.3, 5.71, 16.82], [4.19, 12.74, 16.82], [3.21, 8.9, 16.91], [5.28, 1.88, 16.91], [2.45, 0.78, 18.09], [0.38, 7.8, 18.09], [1.36, 3.96, 18.18], [1.47, 10.99, 18.18], [3.55, 3.75, 18.8], [4.94, 10.77, 18.8], [4.22, 8.79, 18.87], [4.27, 1.76, 18.87], [5.14, 13.81, 19.08], [3.35, 6.79, 19.08], [0.52, 2.36, 19.79], [2.31, 9.38, 19.79], [1.44, 7.38, 20.0], [1.39, 0.36, 20.0], [2.11, 12.42, 20.07], [0.72, 5.4, 20.07], [4.3, 12.2, 20.69], [4.19, 5.18, 20.69], [3.21, 1.35, 20.78], [5.28, 8.37, 20.78], [2.45, 7.27, 21.96], [0.38, 0.25, 21.96], [1.36, 10.46, 22.05], [1.47, 3.43, 22.05], [3.55, 10.24, 22.68], [4.94, 3.22, 22.68], [4.22, 1.23, 22.75], [4.27, 8.26, 22.75], [5.14, 6.26, 22.95], [3.35, 13.28, 22.95], [0.49, 8.85, 23.84], [2.38, 1.83, 23.72], [1.43, 13.92, 23.9], [1.41, 6.82, 23.91], [2.11, 4.81, 23.97], [0.7, 11.92, 23.91], [4.38, 4.65, 24.46], [4.15, 11.71, 24.41], [3.19, 7.85, 24.65], [5.25, 0.75, 24.62], [2.23, 13.83, 25.97], [0.36, 6.36, 25.74], [1.53, 3.4, 26.09], [1.26, 9.88, 25.83], [2.7, 2.52, 28.23], [4.81, 9.81, 26.6], [3.97, 7.67, 26.74], [4.16, 0.85, 26.53], [4.96, 12.84, 27.2], [2.71, 5.13, 27.11], [0.49, 1.44, 29.21], [1.88, 8.31, 27.29], [0.99, 6.34, 27.81], [1.3, 13.25, 27.92], [0.67, 10.99, 29.47], [5.54, 4.1, 27.41], [3.82, 11.1, 27.96], [3.96, 4.32, 28.74], [3.49, 0.55, 30.08], [3.67, 7.45, 30.09], [2.19, 8.68, 43.88], [5.19, 8.67, 43.89], [3.69, 6.33, 43.21], [0.86, 6.33, 43.06], [3.69, 8.68, 41.6], [0.86, 8.67, 41.47], [2.26, 6.33, 40.69], [5.12, 6.34, 40.69], [5.12, 8.68, 39.01], [2.25, 8.67, 39.01], [0.86, 6.33, 38.18], [3.69, 6.33, 38.12], [0.86, 8.68, 36.58], [3.69, 8.67, 36.52], [5.08, 6.33, 35.69], [2.29, 6.34, 35.69], [2.28, 8.66, 34.05], [5.05, 8.67, 34.01], [3.68, 6.31, 33.2], [0.85, 6.29, 33.1], [3.65, 8.71, 31.52], [0.84, 8.63, 31.63], [2.26, 6.29, 30.71], [5.12, 6.33, 30.72], [2.19, 13.36, 43.88], [5.19, 13.36, 43.89], [3.69, 11.02, 43.21], [0.86, 11.01, 43.06], [3.69, 13.36, 41.6], [0.86, 13.36, 41.47], [2.26, 11.02, 40.69], [5.12, 11.02, 40.69], [5.12, 13.36, 39.01], [2.25, 13.35, 39.01], [0.86, 11.02, 38.18], [3.69, 11.02, 38.12], [0.86, 13.36, 36.58], [3.69, 13.36, 36.52], [5.08, 11.01, 35.69], [2.29, 11.02, 35.69], [2.23, 13.37, 34.07], [5.0, 13.37, 34.02], [3.63, 11.02, 33.18], [0.84, 11.0, 33.11], [3.51, 13.37, 31.55], [0.74, 13.34, 31.68], [2.18, 11.01, 30.61], [5.09, 11.02, 30.8], [2.19, 3.99, 43.88], [5.19, 3.99, 43.89], [3.69, 1.65, 43.21], [0.86, 1.65, 43.06], [3.69, 4.0, 41.6], [0.86, 3.99, 41.47], [2.26, 1.65, 40.69], [5.12, 1.65, 40.69], [5.12, 4.0, 39.01], [2.25, 3.99, 39.01], [0.86, 1.65, 38.18], [3.69, 1.65, 38.12], [0.86, 3.99, 36.58], [3.69, 3.99, 36.52], [5.08, 1.65, 35.69], [2.29, 1.65, 35.69], [2.28, 3.99, 34.06], [5.08, 3.97, 34.02], [3.66, 1.66, 33.23], [0.85, 1.66, 33.03], [3.68, 4.0, 31.62], [0.86, 3.97, 31.49], [2.2, 1.94, 29.83], [5.04, 1.56, 30.61]], "relaxed_positions_A": [[2.27, 9.86, 6.51], [0.56, 2.83, 6.51], [1.36, 12.48, 6.52], [1.47, 5.46, 6.52], [3.52, 12.43, 7.16], [4.97, 5.41, 7.16], [4.4, 3.39, 7.4], [4.09, 10.41, 7.4], [5.06, 8.5, 7.41], [3.43, 1.47, 7.41], [0.34, 11.11, 8.13], [2.49, 4.09, 8.13], [1.53, 2.01, 8.27], [1.3, 9.03, 8.27], [2.02, 7.03, 8.18], [0.81, 0.0, 8.18], [4.2, 6.82, 8.88], [4.28, 13.84, 8.87], [3.08, 9.96, 9.25], [5.4, 2.93, 9.25], [2.45, 1.87, 10.29], [0.38, 8.89, 10.29], [1.36, 5.01, 10.49], [1.46, 12.04, 10.49], [3.56, 4.78, 11.1], [4.93, 11.81, 11.1], [4.22, 9.82, 11.13], [4.27, 2.8, 11.13], [5.16, 0.82, 11.35], [3.32, 7.84, 11.35], [0.52, 3.42, 12.04], [2.31, 10.44, 12.04], [1.44, 8.44, 12.25], [1.39, 1.42, 12.25], [2.11, 13.48, 12.32], [0.72, 6.46, 12.32], [4.3, 13.27, 12.94], [4.19, 6.24, 12.94], [3.21, 2.41, 13.03], [5.28, 9.43, 13.03], [2.45, 8.33, 14.21], [0.38, 1.31, 14.21], [1.36, 11.52, 14.3], [1.47, 4.49, 14.3], [3.55, 11.3, 14.93], [4.94, 4.28, 14.93], [4.22, 2.29, 15.0], [4.27, 9.32, 15.0], [5.14, 7.32, 15.2], [3.35, 0.29, 15.2], [0.52, 9.91, 15.92], [2.31, 2.89, 15.92], [1.44, 0.89, 16.12], [1.39, 7.91, 16.12], [2.11, 5.93, 16.19], [0.72, 12.95, 16.19], [4.3, 5.71, 16.82], [4.19, 12.74, 16.82], [3.21, 8.9, 16.91], [5.28, 1.88, 16.91], [2.45, 0.78, 18.09], [0.38, 7.8, 18.09], [1.36, 3.96, 18.18], [1.47, 10.99, 18.18], [3.55, 3.75, 18.8], [4.94, 10.77, 18.8], [4.22, 8.79, 18.87], [4.27, 1.76, 18.87], [5.14, 13.81, 19.08], [3.35, 6.79, 19.08], [0.52, 2.36, 19.79], [2.31, 9.38, 19.79], [1.44, 7.38, 20.0], [1.39, 0.36, 20.0], [2.11, 12.42, 20.07], [0.72, 5.4, 20.07], [4.3, 12.2, 20.69], [4.19, 5.18, 20.69], [3.21, 1.35, 20.78], [5.28, 8.37, 20.78], [2.45, 7.27, 21.96], [0.38, 0.25, 21.96], [1.36, 10.46, 22.05], [1.47, 3.43, 22.05], [3.55, 10.24, 22.68], [4.94, 3.22, 22.68], [4.22, 1.23, 22.75], [4.27, 8.26, 22.75], [5.14, 6.26, 22.95], [3.35, 13.28, 22.95], [0.52, 8.87, 23.79], [2.35, 1.84, 23.66], [1.44, 13.92, 23.91], [1.41, 6.82, 23.92], [2.13, 4.83, 23.93], [0.69, 11.92, 23.85], [4.37, 4.68, 24.5], [4.17, 11.73, 24.44], [3.21, 7.82, 24.65], [5.22, 0.72, 24.61], [2.24, 13.85, 25.95], [0.32, 6.41, 25.71], [1.52, 3.37, 26.16], [1.28, 9.89, 25.83], [2.66, 2.53, 28.16], [4.81, 9.82, 26.51], [3.99, 7.68, 26.76], [4.18, 0.83, 26.57], [4.99, 12.82, 27.18], [2.71, 5.14, 27.09], [0.52, 1.31, 29.11], [1.88, 8.3, 27.25], [0.99, 6.33, 27.81], [1.33, 13.2, 27.95], [0.65, 10.93, 29.41], [5.51, 4.14, 27.37], [3.9, 11.07, 28.0], [3.97, 4.3, 28.78], [3.46, 0.57, 30.02], [3.64, 7.45, 30.11], [2.16, 8.65, 43.87], [5.16, 8.65, 43.88], [3.66, 6.31, 43.2], [0.83, 6.3, 43.05], [3.66, 8.65, 41.59], [0.83, 8.65, 41.46], [2.23, 6.31, 40.68], [5.09, 6.31, 40.68], [5.09, 8.66, 39.0], [2.22, 8.64, 39.0], [0.83, 6.31, 38.17], [3.66, 6.31, 38.11], [0.83, 8.65, 36.57], [3.66, 8.65, 36.51], [5.05, 6.31, 35.67], [2.27, 6.31, 35.68], [2.26, 8.62, 34.03], [5.03, 8.64, 34.0], [3.67, 6.3, 33.18], [0.83, 6.25, 33.05], [3.63, 8.73, 31.5], [0.82, 8.61, 31.58], [2.25, 6.27, 30.68], [5.11, 6.33, 30.63], [2.16, 13.33, 43.87], [5.16, 13.33, 43.88], [3.66, 10.99, 43.2], [0.83, 10.99, 43.05], [3.66, 13.34, 41.59], [0.83, 13.33, 41.46], [2.23, 10.99, 40.68], [5.09, 10.99, 40.68], [5.09, 13.34, 39.0], [2.22, 13.33, 39.0], [0.83, 10.99, 38.17], [3.66, 10.99, 38.11], [0.83, 13.33, 36.57], [3.66, 13.33, 36.51], [5.05, 10.99, 35.67], [2.27, 10.99, 35.68], [2.2, 13.37, 34.04], [4.98, 13.36, 33.99], [3.61, 11.01, 33.17], [0.83, 10.96, 33.13], [3.47, 13.34, 31.49], [0.71, 13.32, 31.63], [2.17, 11.0, 30.6], [5.06, 11.03, 30.78], [2.16, 3.97, 43.87], [5.16, 3.97, 43.88], [3.66, 1.63, 43.2], [0.83, 1.62, 43.05], [3.66, 3.97, 41.59], [0.83, 3.97, 41.46], [2.23, 1.63, 40.68], [5.09, 1.63, 40.68], [5.09, 3.97, 39.0], [2.22, 3.96, 39.0], [0.83, 1.63, 38.17], [3.66, 1.63, 38.11], [0.83, 3.97, 36.57], [3.66, 3.97, 36.51], [5.05, 1.62, 35.67], [2.27, 1.63, 35.68], [2.28, 3.97, 34.03], [5.06, 3.94, 34.02], [3.65, 1.65, 33.18], [0.86, 1.65, 32.99], [3.68, 4.04, 31.61], [0.86, 3.94, 31.45], [2.2, 1.94, 29.78], [5.08, 1.49, 30.54]], "largest_force_eV_per_A": 0.045}, "notes_on_the_results": {"warnings": ["The Fermi level has reached r²SCAN's own conduction band, whose carriers hold it back, so the barriers are less sure. The edges are read just behind the relaxed atoms.", "The joined cell has rearranged, moving an atom of O in Pb₂O₃ by 2.3 Å, and another search could end elsewhere.", "The crystals have begun to react or mix, and the values include that. These atoms have lost at least half of their shortest bonds to their own crystal, and are bonded to the other: 4 O of Pb₂O₃ (from Pb to Ti)."]}, "run_times": ["structure search with the learned potential PET-MAD and D3 (192 atoms): 630 s on 16 vCPUs (AMD EPYC).", "r²SCAN+rVV10 potentials and edges of a bulk crystal in our DFT code (20 atoms): 25 s on 16 vCPUs (Intel Xeon).", "HSE06 band edges of a bulk crystal in our DFT code (20 atoms): 13 s on 60 vCPUs (AMD EPYC).", "r²SCAN+rVV10 relaxation of a slab in our DFT code, 3 runs (72 to 192 atoms): 114 to 726 s each on 16 vCPUs (AMD EPYC).", "r²SCAN+rVV10 single point of a slab in our DFT code (192 atoms): 312 s on 60 vCPUs (Intel Xeon).", "r²SCAN+rVV10 single point of a slab in our DFT code, 2 runs (72 to 120 atoms): 79 to 95 s each on 16 vCPUs (AMD EPYC)."]}